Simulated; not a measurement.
{"formula": "CrVS4", "space_group": "P-6m2", "property": "effective masses", "method": {"name": "r²SCAN+rVV10 without spin–orbit coupling or phonons, as the bare bands' conductivity masses, averaged over each edge's carriers at 300 K", "program": "The DFT code and BoltzTraP2 26.3.1", "known_error": "Our tests don't cover masses that fail their checks, or that are from a gap under 0.1 eV."}, "notes": ["Carrier masses, by BoltzTraP2 on the DFT code's bands in r²SCAN+rVV10 without spin–orbit coupling, whose gap is 0.10 eV. They are averaged over the carriers in all of a band edge's valleys at 300 K, with one relaxation time, and over magnetic domains. The figures in these notes are only a guide, and aren't given as values.", "The magnetic cell is 4 times as large as the crystal's primitive cell. That folds the bands, so the next band can be the same one, brought from another wavevector.", "The remaining notes are on the crystal's structure and ground state.", "r²SCAN+rVV10 can choose the wrong magnetic order, or give one to a crystal that really has none."], "caution": "Some of these results are doubtful; see the notes after them.", "structure": {"cell": {"a": 3.147, "c": 12.162}, "sites": [["Cr", "1a", 0, 0, 0], ["V", "1d", "1/3", "2/3", 0.5], ["S", "2g", 0, 0, 0.3777], ["S", "2h", "1/3", "2/3", 0.1188]], "relaxed_in": "r²SCAN+rVV10", "starting_structure": "a guess, made by putting other elements into another crystal's structure, and relaxing or resizing it with learned potentials"}, "values": {"electron_mass_mₑ": null, "hole_mass_mₑ": null}, "ground_state": {"method": "r²SCAN+rVV10", "program": "dft", "energy_above_hull_meV_per_atom": 103, "magnetic_order": "ferrimagnetic"}, "notes_on_the_results": {"notes": ["Electrons: 1.17 mₑ in the ab plane and 16.7 along c, with a harmonic mean of 1.70. Their density-of-states mass, that of one band with both spins which would hold as many carriers as all their valleys do, is 4.22 mₑ. At the edge's own wavevector, the next band of its spin lies 0.18 eV higher. Among the states within 0.1 eV of the edge, that vertical distance falls to zero. The other spin's edge lies about 0.13 eV higher.", "Holes: 1.61 mₑ in the ab plane and 1.11 along c, with a harmonic mean of 1.40. Their density-of-states mass, that of one band with both spins which would hold as many carriers as all their valleys do, is 0.90 mₑ. At the edge's own wavevector, the next band of its spin lies 0.42 eV lower. Among the states within 0.1 eV of the edge, that vertical distance falls to about 0.34 eV. The other spin's edge lies about 0.42 eV lower.", "With a gap under 0.1 eV the masses are unsure, since a slight error in the levels could close it, or change a light mass greatly.", "The remaining notes are on the crystal's structure and ground state.", "The crystal's relaxation began in space group P3m1 with 6 atoms in the primitive cell, and ended within 0.03 Å of the higher symmetry of space group P-6m2.", "In its magnetic order, a distortion strains the crystal by up to 0.2% and shifts atoms by up to 0.01 Å, which is averaged out in the structure that is given.", "Calculated moments can open a gap as narrow as this crystal's in one that is really a metal, as r²SCAN's do in TaSe₂, though a real gap may also be wider."]}, "run_times": {"this_property": ["r²SCAN+rVV10 single point with band energies, 7 runs (24 atoms, 256 k-points, spin-polarised): from 88 s (bands at 1 k-point) to 4.6 min (bands at 320 k-points) on 16 vCPUs (AMD EPYC), summing to 23 min.", "BoltzTraP2, band interpolation and Boltzmann transport (24 atoms, 12 bands, 804 irreducible k-points): 26 s on 4 vCPUs (AMD EPYC).", "Together these used 6.2 vCPU-hours."]}}